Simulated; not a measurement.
{"formula": "Y3Cu4Al7", "space_group": "C2/m", "property": "orbital make-up of the electronic states", "method": {"name": "r²SCAN, with Löwdin's projections of the states", "program": "our DFT code", "known_error": "In our tests on 61 crystals, our DFT code and VASP agreed within 0.05 eV on a centre and 1 point on a share nine times in ten, but another choice of orbitals often changes a share by 10 to 60% of itself, and typically moves a centre by 0.1 eV, or by 0.3 for an early metal's d and 0.7 for a metal's p."}, "notes": ["Our DFT code projects the states on free atoms' orbitals, made orthogonal by Löwdin's method, and our own script averages over energy, so counts and shares are approximate.", "A shell's centre is the mean energy of the middle 80% of its filled states, over all its element's atoms, and its marks are the means around their 10% and 90% points. Its count includes its share of the bonds, so a formally empty shell has one too.", "Energies are from the Fermi level, and states are counted down to −12 eV, or −17 for Y 4d and Al 3p. A shell may have gaps between its marks, so its centre is a mean and needn't be a level. Weight in a distant band can pull a mark far out, and the centre too.", "Densities of states are of both spins, and are converged to about 5%, except beside narrow peaks and in dips. Those at the Fermi level are averaged over about 0.1 eV, so beside a steep edge they take in its tail.", "The rest of the states lies in shells that aren't named, such as most elements' outer s, or in no orbital, as between the atoms. Most metals' empty p shells aren't projected on, so their neighbours' counts and shares take in part of that weight.", "The d shell of Y is wide enough to take in part of the neighbours' states, so its weight in the filled states and at the Fermi level can be too high."], "values": {"filled_shells": {"Y 4d": {"electrons_per_atom": 2.3, "centre_eV": -2.23, "lower_mark_eV": -5.8, "upper_mark_eV": -0.3}, "Cu 3d": {"electrons_per_atom": 9.7, "centre_eV": -3.39, "lower_mark_eV": -4.1, "upper_mark_eV": -2.5}, "Al 3p": {"electrons_per_atom": 2.4, "centre_eV": -2.94, "lower_mark_eV": -6.7, "upper_mark_eV": -0.6}}, "states_at_the_fermi_level_per_eV_per_atom": 0.36, "mean_states_per_eV_per_atom_in_ranges_from_the_fermi_level": {"−1.5 to 0 eV": 0.5, "−0.3 to 0 eV": 0.39, "0 to 0.3 eV": 0.37, "0 to 1.5 eV": 0.33}, "shares_at_the_fermi_level_percent": {"Y 4d": 43, "Al 3p": 35, "Cu 3d": 7, "the rest": 14}, "states_at_the_fermi_level_per_eV_per_atom_of_its_element": {"Y 4d": 0.73, "Cu 3d": 0.095, "Al 3p": 0.25}}, "structure": {"cell": {"a": 15.576, "b": 4.194, "c": 9.581, "beta": 128.16}, "sites": [["Y", "2a", 0, 0, 0], ["Y", "4i", 0.305, 0, 0.3116], ["Cu", "4i", 0.3424, 0, 0.7044], ["Cu", "4i", 0.4966, 0, 0.2953], ["Al", "2c", 0, 0, 0.5], ["Al", "4i", 0.1328, 0, 0.8541], ["Al", "4i", 0.138, 0, 0.4098], ["Al", "4i", 0.3432, 0, 0.9647]], "relaxed_in": "r²SCAN", "starting_structure": "a guess, made by putting other elements into another crystal's structure, and relaxing or resizing it with learned potentials"}, "ground_state": {"method": "r²SCAN", "program": "our DFT code", "energy_above_hull_meV_per_atom": 73, "magnetic_order": "none"}, "notes_on_the_results": {"notes": ["Within 1.5 eV of the Fermi level the density of states, per eV and atom and averaged over about 0.1 eV, is highest (0.61) at −0.75 eV. Within 1.5 eV of the Fermi level it is lowest (0.29) at +1.40 eV."]}, "run_times": {"this_property": ["Our DFT code, r²SCAN single point with density of states (14 atoms, 9×9×9 k-mesh, 17×17×17 k-mesh for the density of states): 2.2 min on 16 vCPUs (AMD EPYC)."]}}